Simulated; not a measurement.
{"formula": "Ba3LuPd2O9", "space_group": "P6_3/mmc", "property": "magnetic ground state among collinear orders", "method": {"name": "r²SCAN", "program": "dft", "known_error": "On oxides and halides that come out as metals without a U in our tests, it told rightly whether a magnet has a net moment or is an antiferromagnet in 25 of 44, and gave moments to 32 of 38 that have no magnetic order. Its competing phases and elements may have used any of our builds. Put on one zero, their energies agreed within 0.13 meV per atom in nine of ten, but about one magnetic run in fifty ended in another state."}, "notes": ["The moments are spins alone, and a site's is that within a sphere whose radius is about 0.4 of its atom's shortest bond.", "A label such as O1 counts that element's sites, in the structure's order.", "Without a U, r²SCAN can turn an insulating oxide or halide with moments into a metal.", "r²SCAN can give a metal moments that are too large, or that the real one lacks, and can choose the wrong order."], "caution": "Some of these results are doubtful; see the notes after them.", "structure": {"cell": {"a": 5.846, "c": 14.622}, "sites": [["Ba", "2b", 0, 0, 0.25], ["Ba", "4f", "1/3", "2/3", 0.0899], ["Lu", "2a", 0, 0, 0], ["Pd", "4f", "1/3", "2/3", 0.6589], ["O", "6h", 0.5164, 0.0328, 0.25], ["O", "12k", 0.1729, 0.3458, 0.5843]], "relaxed_in": "r²SCAN", "starting_structure": "a guess, made by putting other elements into another crystal's structure, and relaxing or resizing it with learned potentials"}, "values": {"magnetic_order": "ferromagnetic", "kind_of_order_is_decided_in_this_method": false, "net_moment_μB_per_formula_unit": 1.0, "magnetisation_T": 0.054, "site_moments_μB": {"Pd": 0.15, "O1": 0.05, "O2": 0.07}, "spin_polarisation_at_fermi_level_percent": -83, "whole_band_gap_of_the_insulating_spin_eV": 2.14, "list_of_orders": [{"order": "parallel spins", "energy_meV_per_magnetic_atom": 0}, {"order": "no moments", "energy_meV_per_magnetic_atom": 7.8}]}, "ground_state": {"method": "r²SCAN", "program": "dft", "energy_above_hull_meV_per_atom": 0}, "notes_on_the_results": {"notes": ["By their coarse meshes of k-points, the list's energies can be several meV off.", "The polarisation is averaged over about 0.1 eV, and is negative since it favours the minority spin.", "The magnetic order is undecided, since a rougher run with opposed spins, which are slight within the atomic spheres, ended near or below parallel spins and wasn't followed up. The values are for the lowest of the other states.", "No state is clearly lower than this one, of those found from 15 collinear starts. The list's distances and energies, per Pd, are from rougher runs with fewer k-points, on the structure relaxed from parallel spins. With the full k-points, and relaxed only where that promised a gain, the best other state lies 8.0 meV per Pd higher. One rougher run, whose opposed spins are slight within the atomic spheres, ended 3.0 meV per Pd above parallel spins, and isn't counted among the other states. So parallel spins may lead by less or not at all.", "The Pd ions lie on a symmetry axis and, by a rough count from the net moment, may have their d level partly filled. Uniform strains that split it led to no clearly lower state, but no run started from a Jahn–Teller distortion that alternates from ion to ion. So r²SCAN could have missed a gap that needs such a distortion, or an order of the orbitals or charges.", "The ground state's Fermi level lies about 0.2 eV below a gap of about 1.9 eV, with 2 holes between them for every 30 atoms. It is a half-metal, with its gap in the majority spin. The polarisation's average reaches an edge of that gap, so the polarisation isn't a half-metal's 100% in the other spin, and the crystal may only be near one."]}}